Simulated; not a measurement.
{"material": "Cmc2₁ Si₂N₂O(100) on P6₃/mmc InGaO₃(0001)", "family": "junctions of semiconductors and insulators", "design": {"substrate": "InGaO3", "film": "Si2N2O", "fit": 1}, "method": "One abrupt interface between two stoichiometric slabs in vacuum, at 0 K, with the film strained to the substrate. Indices are on the axes of each space group's standard setting. Each crystal was relaxed beforehand in r²SCAN+rVV10 in VASP. The learned potential PET-MAD ranked its faces and endings, and with D3 chose the arrangement, and but for magnetic metals and some other magnets set the film's thinning and inner displacements and each slab's far face, which DFT holds as they are. r²SCAN+rVV10 in our DFT code (PAW, 480 eV, dipole correction) relaxed up to 6 Å on each side of the interface, and the same atoms of each slab alone, for up to three pairs of endings. The values are those of the pair with the highest work of separation less the cost of its two cuts, which is the potential's less what the bare slabs gain in DFT. That pair's bare film is then compared, by its shape, with a table, made once beforehand, of the substrates that this library's calculations relaxed for the same cut of its face. Here the most like of them lies clearly above the lowest in a cell that tiles this one, of those with no more paired anions. So the film is also started from that lowest slab, strained to fit, and relaxed and run in the same way as the search's. It ends 0.33 J/m² lower, so the work of separation, the film's bare levels and the dipole are that film's. The field that carries the film's band edges to the interface in the joined cell is still fitted with the search's own film. Band edges are those of the unstrained bulk crystals in HSE06, plus any spin–orbit shift, lined up by the atoms' potentials in each slab's middle, and followed to the interface along any field there. The spin–orbit shifts of InGaO₃ are from r²SCAN in VASP.", "check_against_measurements": {"summary": "The valence offsets were compared with published measurements on 103 pairs, whatever face was measured, and the conduction offsets on 40, many of them derived from measured gaps. They were 0.91 and 0.93 eV off (root mean square). Half of the valence offsets were within 0.38 eV, but 19 missed by over 1 eV, and the worst by 3.9 eV. Sorted afterwards, those with a face that is said to be made neutral by a partly filled plane, or with a warning of a field, did no better than predicting no change, and those with a gap of over 6 eV were about 1.2 eV off. The work and the dipole are unchecked. About a fifth of the library was added after this comparison: most of its magnets, ordered alloys and semimetals, every crystal of over 24 atoms, and those with Pr, Nd or a noble gas.", "properties": {"valence offset": {"bar": "missed, with a mean error in a change of 0.92 eV, against a bar of 0.35 and 1.76 for predicting no change", "least_change_taken_as_resolved": "0.95 eV"}, "conduction offset": {"bar": "missed, with a mean error in a change of 0.70 eV, against a bar of 0.35 and 1.42 for predicting no change", "least_change_taken_as_resolved": "0.95 eV"}}}, "warnings": ["Nothing tests how far the two crystals would react in time, or whether this interface could be grown. Other faces, endings or oxygen contents can give very different values."], "caution": "Some of these results are doubtful; see the notes after them.", "substrate": {"formula": "InGaO3", "space_group": "P6_3/mmc", "lattice_lengths_A": [3.322, 3.322, 12.027], "face": "(0001)", "cells_in_the_ending": 2, "outer_planes_before_relaxing": "GaO, O₂ at 2.0 Å", "on_the_relaxed_bare_face": "each element's outermost atom lies at a depth of 0.0 Å for O, 0.7 Å for Ga and 3.5 Å for In", "hse06_gap_eV": 3.29, "r2scan_rvv10_gap_without_spin_orbit_coupling_eV": 2.19, "spin_orbit_coupling_included": true, "bare_ionisation_energy_eV": null, "bare_electron_affinity_eV": null}, "film": {"formula": "Si2N2O", "space_group": "Cmc2_1", "lattice_lengths_A": [8.874, 5.489, 4.849], "face": "(100)", "cells_in_the_ending": 1, "outer_planes_before_relaxing": "O, Si₂ at 1.6 Å, N₂ at 1.9 Å, N₂ at 2.5 Å (the cut goes through a plane of O₂, and leaves it partly filled, with O)", "on_the_relaxed_bare_face": "each element's outermost atom lies at a depth of 0.0 Å for O, 1.2 Å for Si and 1.4 Å for N", "note": "The lattice lengths are the unstrained crystal's, and the bare levels the strained film's.", "hse06_gap_eV": 6.65, "r2scan_rvv10_gap_without_spin_orbit_coupling_eV": 5.54, "spin_orbit_coupling_included": false, "bare_ionisation_energy_eV": 8.15, "bare_electron_affinity_eV": 1.5}, "fit": "2 cells of Si₂N₂O(100) on 6 of InGaO₃(0001), with [010] along [01-10], in 57.3 Å² and 190 atoms; the film is strained by +4.8% and +2.8% in the plane and −1.8% along its normal", "values": {"valence_offset_eV": 1.41, "conduction_offset_eV": 4.77, "work_of_separation_J_per_m2": 2.45, "shortest_distance_across_A": 1.63, "interface_dipole_eV": null, "alignment": "staggered (type II), with the lower conduction edge in InGaO₃ and the higher valence edge in Si₂N₂O"}, "standard_errors": {"valence_offset_eV": 0.07, "conduction_offset_eV": 0.07, "interface_dipole_eV": null}, "definitions": {"valence_offset_eV": "The film's valence edge less the substrate's.", "conduction_offset_eV": "The film's conduction edge less the substrate's.", "work_of_separation_J_per_m2": "The energy to part the interface into two relaxed slabs, with the film still strained.", "shortest_distance_across_A": "The shortest distance between an atom of the substrate and one of the film.", "interface_dipole_eV": "How far joining raises the film's levels against the substrate's, from where a common vacuum level puts them.", "standard_errors": "Rough allowances for tied endings, a field in a slab, charge in r²SCAN's bands or a semimetal's gap on the k-mesh. They aren't statistical, and leave out the method's own error."}, "search": ["the learned potential PET-MAD, with D3's dispersion, relaxed 32 placings, and has a work of separation of 2.82 J/m² for this one, against its own bare slabs", "InGaO₃(0001) is made neutral by a partly filled outer plane, and ends, before relaxing and in 2 cells of its face, in GaO, O₂ at 2.0 Å", "Si₂N₂O ends, before relaxing and in one cell of its face, in O, Si₂ at 1.6 Å, N₂ at 1.9 Å, N₂ at 2.5 Å (the cut goes through a plane of O₂, and leaves it partly filled, with O)"], "other_endings": [], "bonding": "shortest distance across 1.63 Å (Si–O, the film's atom first); contacts within 1.17 times their covalent radii and 0.7 Å of both atoms' shortest: Si–O 3.5 per nm² at 1.63–1.73 Å, O–Ga 3.5 per nm² at 1.76–1.85 Å", "structure": {"cell_A": [[-4.982, -2.877, 0.0], [4.982, -8.63, 0.0], [0.0, 0.0, 56.0]], "symbols": "Ga O O O In In O O Ga O Ga O O O In In O O Ga O Ga O O O In In O O O Ga Ga O O O In In O O Ga O Ga O O O In In O O Ga O Ga O O O In In O O O Ga Ga O O O In In O O Ga O Ga O O O In In O O Ga O Ga O O O In In O O O Ga O Si Si N N N N Si Si O O Si Si N N N N Si Si O O Si Si N N N N Si Si O O Si Si N N N N Si Si O O Si Si N N N N Si Si O O Si Si N N N N Si Si O O Si Si N N N N Si Si O O Si Si N N N N Si Si O O Si Si N N N N Si Si O O Si Si N N N N Si Si O", "substrate_atoms": 90, "positions_from_the_learned_potential_A": [[0.37, -7.46, 8.09], [-0.4, -5.99, 7.39], [1.62, -4.82, 9.96], [0.04, -7.65, 9.88], [3.28, -5.78, 10.91], [0.03, -5.73, 11.07], [-0.01, -3.84, 12.08], [-1.65, -6.7, 12.0], [-0.0, -3.84, 14.0], [-1.66, -8.63, 14.0], [-1.66, -6.71, 14.0], [-0.0, -5.75, 14.0], [-0.0, -3.84, 15.95], [-1.66, -6.71, 15.95], [-1.66, -8.63, 17.0], [-0.0, -5.75, 17.0], [1.66, -4.79, 18.05], [-0.0, -7.67, 18.05], [1.66, -4.79, 20.01], [-1.66, -8.63, 20.01], [-0.0, -7.67, 20.01], [-0.0, -5.75, 20.01], [1.69, -4.81, 22.0], [0.06, -7.59, 22.04], [3.34, -5.79, 22.87], [-0.03, -5.66, 23.0], [0.02, -3.86, 24.05], [-1.62, -6.82, 24.17], [-1.21, -8.89, 26.62], [-1.26, -7.21, 25.88], [-1.29, -4.58, 8.09], [-2.06, -3.11, 7.39], [-0.04, -1.94, 9.96], [-1.62, -4.77, 9.88], [1.62, -2.9, 10.91], [-1.63, -2.86, 11.07], [3.31, -9.59, 12.08], [-3.31, -3.83, 12.0], [-1.66, -0.96, 14.0], [1.66, -2.88, 14.0], [-3.32, -3.84, 14.0], [-1.66, -2.88, 14.0], [-1.66, -0.96, 15.95], [-3.32, -3.84, 15.95], [1.66, -2.88, 17.0], [-1.66, -2.88, 17.0], [-0.0, -1.92, 18.05], [-1.66, -4.79, 18.05], [-0.0, -1.92, 20.01], [1.66, -2.88, 20.01], [-1.66, -4.79, 20.01], [-1.66, -2.88, 20.01], [0.01, -1.96, 21.95], [-1.74, -4.81, 22.04], [1.62, -2.86, 23.11], [-1.63, -2.82, 23.18], [3.38, -9.44, 24.0], [-3.39, -3.74, 24.13], [-3.27, -4.95, 26.77], [-3.81, -3.39, 25.94], [-2.95, -1.71, 8.09], [1.26, -8.86, 7.39], [3.28, -7.69, 9.96], [1.7, -10.52, 9.88], [4.94, -8.65, 10.91], [1.69, -8.61, 11.07], [1.65, -6.72, 12.08], [0.01, -9.58, 12.0], [1.66, -6.71, 14.0], [0.0, 0.0, 14.0], [-0.0, -9.59, 14.0], [1.66, -8.63, 14.0], [1.66, -6.71, 15.95], [-0.0, -9.59, 15.95], [0.0, 0.0, 17.0], [1.66, -8.63, 17.0], [3.32, -7.67, 18.05], [1.66, -10.55, 18.05], [3.32, -7.67, 20.01], [0.0, 0.0, 20.01], [1.66, -10.55, 20.01], [1.66, -8.63, 20.01], [3.28, -7.67, 21.89], [-3.28, -1.92, 21.97], [0.0, -0.01, 22.78], [1.65, -8.67, 23.06], [2.09, -6.94, 24.33], [-0.11, -9.67, 24.03], [4.49, -8.62, 26.43], [3.58, -7.63, 25.28], [-0.71, -3.47, 48.61], [1.78, -7.61, 47.1], [1.88, -4.62, 46.48], [1.04, -6.06, 46.45], [1.02, -3.2, 46.43], [-1.48, -4.61, 46.12], [-1.45, -7.49, 46.17], [-0.56, -6.01, 45.75], [-0.66, -9.01, 45.74], [-3.34, -4.91, 44.14], [-0.3, -6.09, 44.14], [-0.75, -8.98, 42.54], [-0.58, -6.0, 42.55], [-1.5, -7.44, 42.16], [-1.53, -4.58, 42.16], [0.96, -3.15, 41.76], [0.99, -6.01, 41.76], [1.91, -4.56, 41.37], [1.74, -7.54, 41.37], [-0.88, -3.53, 39.78], [2.23, -4.61, 39.78], [1.74, -7.54, 38.19], [1.91, -4.56, 38.19], [0.99, -6.0, 37.8], [0.96, -3.14, 37.8], [-1.53, -4.58, 37.4], [-1.5, -7.44, 37.4], [-0.58, -6.0, 37.02], [-0.76, -8.98, 37.02], [-3.37, -4.96, 35.42], [-0.27, -6.05, 35.42], [-0.75, -8.98, 33.83], [-0.58, -6.0, 33.83], [-1.5, -7.44, 33.44], [-1.53, -4.58, 33.45], [0.96, -3.15, 33.05], [0.99, -6.01, 33.05], [1.91, -4.56, 32.66], [1.74, -7.54, 32.66], [-0.85, -3.48, 31.08], [2.25, -4.63, 31.1], [1.78, -7.59, 29.44], [1.95, -4.58, 29.51], [1.06, -6.03, 29.11], [1.01, -3.19, 29.14], [-1.47, -4.62, 28.8], [-1.44, -7.45, 28.79], [-0.52, -6.0, 28.39], [-0.75, -8.97, 28.26], [-0.27, -6.07, 26.78], [1.78, -7.78, 48.61], [-0.71, -3.3, 47.1], [4.37, -8.94, 46.48], [-1.45, -1.75, 46.45], [3.51, -7.51, 46.43], [1.01, -8.92, 46.12], [-3.94, -3.18, 46.17], [1.94, -10.32, 45.75], [-3.15, -4.69, 45.74], [-0.85, -9.23, 44.14], [-2.79, -1.78, 44.14], [-3.25, -4.66, 42.54], [1.91, -10.31, 42.55], [-3.99, -3.13, 42.16], [0.96, -8.9, 42.16], [3.45, -7.46, 41.76], [-1.5, -1.69, 41.76], [4.4, -8.87, 41.37], [-0.76, -3.22, 41.37], [1.62, -7.84, 39.78], [-0.27, -0.29, 39.78], [-0.75, -3.22, 38.19], [4.41, -8.87, 38.19], [-1.5, -1.69, 37.8], [3.45, -7.46, 37.8], [0.96, -8.9, 37.4], [-3.99, -3.13, 37.4], [1.91, -10.31, 37.02], [-3.25, -4.66, 37.02], [-0.88, -9.28, 35.42], [-2.76, -1.73, 35.42], [-3.25, -4.66, 33.83], [1.91, -10.31, 33.83], [-3.99, -3.13, 33.44], [0.96, -8.9, 33.45], [3.45, -7.46, 33.05], [-1.5, -1.69, 33.05], [4.4, -8.87, 32.66], [-0.76, -3.22, 32.66], [1.65, -7.85, 31.05], [-0.33, -0.27, 31.07], [-0.72, -3.22, 29.48], [4.45, -8.89, 29.44], [-1.45, -1.7, 29.05], [3.49, -7.48, 29.02], [0.99, -8.93, 28.58], [-3.89, -3.17, 28.83], [-3.01, -1.75, 28.22], [-3.18, -4.7, 28.37], [-2.78, -2.02, 26.65]], "relaxed_positions_A": [[0.37, -7.46, 8.09], [-0.4, -5.99, 7.39], [1.62, -4.82, 9.96], [0.04, -7.65, 9.88], [3.28, -5.78, 10.91], [0.03, -5.73, 11.07], [-0.01, -3.84, 12.08], [-1.65, -6.7, 12.0], [0.0, -3.84, 14.0], [-1.66, -8.63, 14.0], [-1.66, -6.71, 14.0], [0.0, -5.75, 14.0], [0.0, -3.84, 15.95], [-1.66, -6.71, 15.95], [-1.66, -8.63, 17.0], [0.0, -5.75, 17.0], [1.66, -4.79, 18.05], [0.0, -7.67, 18.05], [1.66, -4.79, 20.01], [-1.66, -8.63, 20.01], [0.0, -7.67, 20.01], [0.0, -5.75, 20.01], [1.68, -4.81, 21.99], [0.06, -7.59, 22.04], [3.33, -5.78, 22.87], [-0.02, -5.68, 23.03], [0.02, -3.87, 24.05], [-1.64, -6.81, 24.18], [-1.22, -8.86, 26.59], [-1.35, -7.13, 25.92], [-1.29, -4.58, 8.09], [-2.06, -3.11, 7.39], [-0.04, -1.94, 9.96], [-1.62, -4.77, 9.88], [1.62, -2.9, 10.91], [-1.63, -2.86, 11.07], [3.31, -9.59, 12.08], [-3.31, -3.83, 12.0], [-1.66, -0.96, 14.0], [1.66, -2.88, 14.0], [-3.32, -3.84, 14.0], [-1.66, -2.88, 14.0], [-1.66, -0.96, 15.95], [-3.32, -3.84, 15.95], [1.66, -2.88, 17.0], [-1.66, -2.88, 17.0], [0.0, -1.92, 18.05], [-1.66, -4.79, 18.05], [0.0, -1.92, 20.01], [1.66, -2.88, 20.01], [-1.66, -4.79, 20.01], [-1.66, -2.88, 20.01], [0.01, -1.97, 21.94], [-1.73, -4.83, 22.02], [1.61, -2.86, 23.11], [-1.64, -2.84, 23.17], [3.38, -9.48, 23.97], [-3.39, -3.75, 24.12], [-3.24, -4.96, 26.74], [-3.8, -3.4, 25.93], [-2.95, -1.71, 8.09], [1.26, -8.86, 7.39], [3.28, -7.69, 9.96], [1.7, -10.52, 9.88], [4.94, -8.65, 10.91], [1.69, -8.61, 11.07], [1.65, -6.72, 12.08], [0.01, -9.58, 12.0], [1.66, -6.71, 14.0], [0.0, 0.0, 14.0], [0.0, -9.59, 14.0], [1.66, -8.63, 14.0], [1.66, -6.71, 15.95], [0.0, -9.59, 15.95], [0.0, 0.0, 17.0], [1.66, -8.63, 17.0], [3.32, -7.67, 18.05], [1.66, -10.55, 18.05], [3.32, -7.67, 20.01], [0.0, 0.0, 20.01], [1.66, -10.55, 20.01], [1.66, -8.63, 20.01], [3.27, -7.66, 21.88], [-3.3, -1.92, 21.95], [-0.01, -0.03, 22.8], [1.66, -8.68, 23.08], [2.09, -6.93, 24.33], [-0.1, -9.66, 24.02], [4.47, -8.65, 26.37], [3.61, -7.53, 25.32], [-0.7, -3.46, 48.59], [1.79, -7.61, 47.08], [1.89, -4.61, 46.46], [1.05, -6.05, 46.44], [1.03, -3.19, 46.41], [-1.47, -4.6, 46.1], [-1.44, -7.48, 46.15], [-0.54, -6.0, 45.73], [-0.65, -9.0, 45.72], [-3.33, -4.91, 44.12], [-0.29, -6.08, 44.13], [-0.74, -8.97, 42.53], [-0.56, -5.99, 42.53], [-1.49, -7.44, 42.14], [-1.52, -4.58, 42.14], [0.97, -3.14, 41.74], [1.0, -6.0, 41.74], [1.93, -4.55, 41.36], [1.75, -7.53, 41.36], [-0.86, -3.52, 39.76], [2.24, -4.6, 39.76], [1.75, -7.53, 38.17], [1.93, -4.55, 38.17], [1.0, -6.0, 37.78], [0.97, -3.14, 37.79], [-1.52, -4.58, 37.39], [-1.49, -7.44, 37.39], [-0.57, -5.99, 37.0], [-0.74, -8.97, 37.0], [-3.35, -4.96, 35.41], [-0.25, -6.04, 35.41], [-0.74, -8.97, 33.81], [-0.56, -5.99, 33.82], [-1.49, -7.44, 33.43], [-1.52, -4.58, 33.43], [0.97, -3.14, 33.03], [1.0, -6.0, 33.03], [1.93, -4.55, 32.64], [1.75, -7.53, 32.64], [-0.85, -3.48, 31.06], [2.28, -4.63, 31.08], [1.78, -7.57, 29.42], [1.96, -4.56, 29.5], [1.07, -6.02, 29.09], [1.01, -3.17, 29.12], [-1.47, -4.6, 28.78], [-1.45, -7.42, 28.74], [-0.51, -5.97, 28.37], [-0.75, -8.95, 28.25], [-0.25, -6.04, 26.75], [1.79, -7.77, 48.59], [-0.7, -3.29, 47.08], [4.38, -8.93, 46.46], [-1.44, -1.74, 46.44], [3.53, -7.51, 46.41], [1.02, -8.92, 46.1], [-3.93, -3.17, 46.15], [1.95, -10.32, 45.73], [-3.14, -4.68, 45.72], [-0.84, -9.22, 44.12], [-2.78, -1.77, 44.13], [-3.23, -4.65, 42.53], [1.93, -10.3, 42.53], [-3.98, -3.12, 42.14], [0.97, -8.89, 42.14], [3.46, -7.45, 41.74], [-1.49, -1.68, 41.74], [4.42, -8.86, 41.36], [-0.74, -3.22, 41.36], [1.63, -7.83, 39.76], [-0.25, -0.28, 39.76], [-0.74, -3.22, 38.17], [4.42, -8.86, 38.17], [-1.49, -1.68, 37.78], [3.47, -7.45, 37.79], [0.97, -8.89, 37.39], [-3.98, -3.12, 37.39], [1.93, -10.3, 37.0], [-3.23, -4.65, 37.0], [-0.86, -9.27, 35.41], [-2.74, -1.72, 35.41], [-3.23, -4.65, 33.81], [1.93, -10.3, 33.82], [-3.98, -3.12, 33.43], [0.97, -8.89, 33.43], [3.46, -7.45, 33.03], [-1.49, -1.68, 33.03], [4.42, -8.86, 32.64], [-0.74, -3.22, 32.64], [1.66, -7.85, 31.03], [-0.31, -0.27, 31.04], [-0.72, -3.2, 29.47], [4.46, -8.88, 29.43], [-1.45, -1.69, 29.03], [3.49, -7.47, 28.99], [0.99, -8.91, 28.55], [-3.9, -3.17, 28.78], [-3.01, -1.74, 28.19], [-3.17, -4.7, 28.35], [-2.81, -2.0, 26.62]], "largest_force_eV_per_A": 0.036}, "notes_on_the_results": {"warnings": ["The slab of InGaO₃ carries a field, by which its levels are put 0.16 eV lower at the interface than in its middle. The values are less sure for that.", "InGaO₃'s bare levels, and so the dipole, are those of its partly filled plane, and may be far from a real surface's. So may the line-up, where the crystals hardly bond.", "The slab of Si₂N₂O carries a field, by which its levels are put 0.45 eV higher at the interface than in its middle. The values are less sure for that.", "In the slab of Si₂N₂O, the elements' potentials have shifted from the bulk's by amounts that differ by 0.26 eV, and their mean places its edges.", "Alone, the slab of Si₂N₂O has states deep in its gap, as a face that isn't fully reconstructed does. Its bare levels, the dipole and the work may therefore be far from a real surface's, and so may the line-up where the crystals hardly bond.", "The joined cell has rearranged, moving an atom of Ga in InGaO₃ by 1.7 Å, and another search could end elsewhere.", "The crystals have begun to react or mix, and the values include that. These atoms have lost at least half of their shortest bonds to their own crystal, and are bonded to the other: 1 O of InGaO₃ (from Ga to Si).", "Alone, the slab of Si₂N₂O has rearranged, moving an atom of O by 1.7 Å. Its bare levels are that slab's, and the work is measured against it.", "The joined cell is the search's own, and wasn't started again from the lower bare film, so it may not be the lowest. A lower one would have a higher work, and could have another line-up and dipole.", "The comparison with measurements had each search's own bare slabs and joined cell, so it doesn't test a work that is found this way."], "why_null": "Values of bare_ionisation_energy_eV, bare_electron_affinity_eV and interface_dipole_eV that aren't known to be sound are left out."}, "run_times": ["structure search with the learned potential PET-MAD and D3 (190 atoms): 517 s on 16 vCPUs (Intel Xeon).", "r²SCAN+rVV10 potentials and edges of a bulk crystal in our DFT code, 2 runs (10 atoms): 6 to 12 s each on 16 vCPUs (AMD EPYC).", "HSE06 band edges of a bulk crystal in our DFT code, 2 runs (10 atoms): 7 to 8 s each on 16 vCPUs (AMD EPYC).", "r²SCAN+rVV10 relaxation of a slab in our DFT code, 3 runs (90 to 190 atoms): 123 to 399 s each on 16 vCPUs (AMD EPYC).", "r²SCAN+rVV10 single point of a slab in our DFT code, 3 runs (90 to 190 atoms): 31 to 186 s each on 16 vCPUs (AMD EPYC, Intel Xeon).", "r²SCAN+rVV10 relaxation of the film that starts from the table's slab in our DFT code (100 atoms): 162 s on 16 vCPUs (Intel Xeon).", "r²SCAN+rVV10 single point of the film that starts from the table's slab in our DFT code (100 atoms): 94 s on 16 vCPUs (Intel Xeon).", "HSE06 band edges of InGaO₃, at listed points and over the zone, in our DFT code (10 atoms): 13 s on 16 vCPUs (AMD EPYC).", "HSE06 band edges of Si₂N₂O, at listed points and over the zone, in our DFT code (10 atoms): 11 s on 16 vCPUs (AMD EPYC)."]}